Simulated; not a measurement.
{"material": "P4/nmm LaCuOSe(102) on Pbca ZnSb(010)", "family": "junctions of semiconductors and insulators", "design": {"substrate": "ZnSb", "film": "LaCuOSe", "fit": 1}, "method": "One abrupt interface between two stoichiometric slabs in vacuum, at 0 K, with the film strained to the substrate. Indices are on the axes of each space group's standard setting. Each crystal was relaxed beforehand in r²SCAN+rVV10 in VASP. The learned potential PET-MAD ranked its faces and endings, and with D3 chose the arrangement, and but for magnetic metals and some other magnets set the film's thinning and inner displacements and each slab's far face, which DFT holds as they are. r²SCAN+rVV10 in our DFT code (PAW, 480 eV, dipole correction) relaxed up to 6 Å on each side of the interface, and the same atoms of each slab alone, for up to three pairs of endings. The values are those of the pair with the highest work of separation less the cost of its two cuts, which is the potential's less what the bare slabs gain in DFT. Band edges are those of the unstrained bulk crystals in HSE06, plus any spin–orbit shift, lined up by the atoms' potentials in each slab's middle, and followed to the interface along any field there. The spin–orbit shifts of ZnSb and LaCuOSe are from r²SCAN in VASP.", "check_against_measurements": {"summary": "The valence offsets were compared with published measurements on 103 pairs, whatever face was measured, and the conduction offsets on 40, many of them derived from measured gaps. They were 0.91 and 0.93 eV off (root mean square). Half of the valence offsets were within 0.38 eV, but 19 missed by over 1 eV, and the worst by 3.9 eV. Sorted afterwards, those with a face that is said to be made neutral by a partly filled plane, or with a warning of a field, did no better than predicting no change, and those with a gap of over 6 eV were about 1.2 eV off. The work and the dipole are unchecked. About a fifth of the library was added after this comparison: most of its magnets, ordered alloys and semimetals, every crystal of over 24 atoms, and those with Pr, Nd or a noble gas.", "properties": {"valence offset": {"bar": "missed, with a mean error in a change of 0.92 eV, against a bar of 0.35 and 1.76 for predicting no change", "least_change_taken_as_resolved": "0.95 eV"}, "conduction offset": {"bar": "missed, with a mean error in a change of 0.70 eV, against a bar of 0.35 and 1.42 for predicting no change", "least_change_taken_as_resolved": "0.95 eV"}}}, "warnings": ["Nothing tests how far the two crystals would react in time, or whether this interface could be grown. Other faces, endings or oxygen contents can give very different values."], "caution": "Some of these results are doubtful; see the notes after them.", "substrate": {"formula": "ZnSb", "space_group": "Pbca", "lattice_lengths_A": [6.194, 7.691, 8.097], "face": "(010)", "cells_in_the_ending": 1, "outer_planes_before_relaxing": "Zn₂Sb₂, Zn₂Sb₂ at 1.5 Å", "on_the_relaxed_bare_face": "each element's outermost atom lies at a depth of 0.0 Å for Sb and 0.9 Å for Zn", "hse06_gap_eV": 0.57, "r2scan_rvv10_gap_without_spin_orbit_coupling_eV": 0.43, "spin_orbit_coupling_included": true, "bare_ionisation_energy_eV": 4.56, "bare_electron_affinity_eV": 3.99}, "film": {"formula": "LaCuOSe", "space_group": "P4/nmm", "lattice_lengths_A": [4.043, 4.043, 8.748], "face": "(102)", "cells_in_the_ending": 1, "outer_planes_before_relaxing": "CuO, LaSe at 0.6 Å, LaSe at 0.9 Å, CuO at 1.5 Å", "on_the_relaxed_bare_face": "each element's outermost atom lies at a depth of 0.0 Å for O, 0.3 Å for Se, 0.6 Å for Cu and 0.7 Å for La", "note": "The lattice lengths are the unstrained crystal's, and the bare levels the strained film's.", "hse06_gap_eV": 2.62, "r2scan_rvv10_gap_without_spin_orbit_coupling_eV": 1.82, "spin_orbit_coupling_included": true, "bare_ionisation_energy_eV": 4.46, "bare_electron_affinity_eV": 1.83}, "fit": "2 cells of LaCuOSe(102) on 2 of ZnSb(010), with [010] along [001], in 100.3 Å² and 208 atoms; the film is strained by +4.0% and +0.1% in the plane and −1.5% along its normal", "values": {"valence_offset_eV": -0.73, "conduction_offset_eV": 1.32, "work_of_separation_J_per_m2": 0.62, "shortest_distance_across_A": 1.96, "interface_dipole_eV": -0.84, "alignment": "straddling (type I), with the lower conduction edge in ZnSb and the higher valence edge in ZnSb"}, "standard_errors": {}, "definitions": {"valence_offset_eV": "The film's valence edge less the substrate's.", "conduction_offset_eV": "The film's conduction edge less the substrate's.", "work_of_separation_J_per_m2": "The energy to part the interface into two relaxed slabs, with the film still strained.", "shortest_distance_across_A": "The shortest distance between an atom of the substrate and one of the film.", "interface_dipole_eV": "How far joining raises the film's levels against the substrate's, from where a common vacuum level puts them."}, "search": ["the learned potential PET-MAD, with D3's dispersion, relaxed 32 placings, and has a work of separation of 0.66 J/m² for this one", "ZnSb ends, before relaxing and in one cell of its face, in Zn₂Sb₂, Zn₂Sb₂ at 1.5 Å", "LaCuOSe ends, before relaxing and in one cell of its face, in CuO, LaSe at 0.6 Å, LaSe at 0.9 Å, CuO at 1.5 Å"], "other_endings": [], "bonding": "shortest distance across 1.96 Å (O–Zn, the film's atom first); contacts within 1.17 times their covalent radii and 0.7 Å of both atoms' shortest: O–Zn 1.0 per nm² at 1.96 Å, Se–Zn 1.0 per nm² at 2.58 Å, Cu–Sb 1.0 per nm² at 2.60 Å, La–Sb 3.0 per nm² at 3.42–3.58 Å", "structure": {"cell_A": [[0.0, 8.097, 0.0], [-12.388, 0.0, 0.0], [0.0, 0.0, 56.0]], "symbols": "Zn Zn Sb Sb Sb Sb Zn Zn Zn Zn Sb Sb Sb Sb Zn Zn Zn Zn Sb Sb Sb Sb Zn Zn Zn Zn Sb Sb Sb Sb Zn Zn Zn Zn Sb Sb Sb Sb Zn Zn Zn Zn Sb Sb Sb Sb Zn Zn Zn Zn Sb Sb Sb Sb Zn Zn Zn Zn Sb Sb Sb Sb Zn Zn Zn Zn Sb Sb Sb Sb Zn Zn Zn Zn Sb Sb Sb Sb Zn Zn Zn Zn Sb Sb Sb Sb Zn Zn Zn Zn Sb Sb Sb Sb Zn Zn Cu O Se La La Se Cu O Cu O Se La La Se Cu O Cu O Se La La Se Cu O Cu O Se La La Se Cu O Cu O Se La La Se Cu O Cu O Se La La Se Cu O Cu O Se La La Se Cu O Cu O Se La La Se Cu O Cu O Se La La Se Cu O Cu O Se La La Se Cu O Cu O Se La La Se Cu O Cu O Se La La Se Cu O Cu O Se La La Se Cu O Cu O Se La La Se Cu O", "substrate_atoms": 96, "positions_from_the_learned_potential_A": [[-3.65, 7.17, 7.96], [-0.56, 4.98, 7.96], [-5.34, 0.86, 7.0], [-2.24, 3.2, 7.0], [-0.96, 7.44, 8.57], [-4.06, 4.7, 8.57], [-3.01, 1.38, 8.75], [-6.11, 2.67, 8.75], [-5.99, 7.08, 10.94], [-2.9, 5.07, 10.94], [-4.01, 0.89, 11.15], [-0.92, 3.17, 11.16], [-2.22, 7.21, 12.4], [-5.31, 4.93, 12.4], [-0.24, 1.02, 12.57], [-3.34, 3.02, 12.57], [-3.34, 7.07, 14.8], [-0.24, 5.07, 14.8], [-5.31, 0.89, 14.97], [-2.22, 3.16, 14.97], [-0.88, 7.21, 16.25], [-3.98, 4.93, 16.25], [-2.86, 1.02, 16.42], [-5.95, 3.02, 16.42], [-5.95, 7.07, 18.65], [-2.86, 5.07, 18.65], [-3.98, 0.89, 18.81], [-0.88, 3.16, 18.81], [-2.22, 7.21, 20.09], [-5.31, 4.93, 20.09], [-0.24, 1.02, 20.26], [-3.34, 3.02, 20.26], [-3.34, 7.07, 22.49], [-0.24, 5.07, 22.49], [-5.31, 0.89, 22.66], [-2.22, 3.16, 22.66], [-0.93, 7.23, 23.85], [-4.02, 4.92, 23.89], [-2.92, 1.06, 24.19], [-5.98, 3.0, 24.13], [-6.14, 7.22, 26.49], [-3.1, 5.14, 26.35], [-4.11, 0.84, 26.56], [-1.04, 3.39, 26.54], [-2.09, 7.28, 27.66], [-5.28, 4.98, 27.87], [-0.34, 0.97, 26.95], [-3.5, 2.9, 28.03], [-9.84, 7.17, 7.96], [-6.75, 4.98, 7.96], [-11.53, 0.86, 7.0], [-8.43, 3.2, 7.0], [-7.16, 7.44, 8.57], [-10.26, 4.7, 8.57], [-9.2, 1.38, 8.75], [-12.3, 2.67, 8.75], [-12.19, 7.08, 10.94], [-9.09, 5.07, 10.94], [-10.21, 0.89, 11.15], [-7.11, 3.17, 11.16], [-8.41, 7.21, 12.4], [-11.51, 4.93, 12.4], [-6.44, 1.02, 12.57], [-9.53, 3.02, 12.57], [-9.53, 7.07, 14.8], [-6.44, 5.07, 14.8], [-11.51, 0.89, 14.97], [-8.41, 3.16, 14.97], [-7.08, 7.21, 16.25], [-10.17, 4.93, 16.25], [-9.05, 1.02, 16.42], [-12.15, 3.02, 16.42], [-12.15, 7.07, 18.65], [-9.05, 5.07, 18.65], [-10.17, 0.89, 18.81], [-7.08, 3.16, 18.81], [-8.41, 7.21, 20.09], [-11.51, 4.93, 20.09], [-6.44, 1.02, 20.26], [-9.53, 3.02, 20.26], [-9.53, 7.07, 22.49], [-6.44, 5.07, 22.49], [-11.51, 0.89, 22.66], [-8.41, 3.16, 22.66], [-7.09, 7.22, 23.96], [-10.22, 4.92, 23.92], [-9.04, 1.02, 24.07], [-12.21, 3.01, 24.15], [-12.07, 6.79, 26.11], [-9.14, 5.04, 26.34], [-10.15, 0.75, 26.43], [-7.08, 3.3, 26.52], [-8.42, 7.15, 27.91], [-11.53, 4.94, 27.91], [-7.61, 1.55, 28.44], [-9.72, 2.92, 27.99], [-3.42, 0.38, 48.48], [-9.36, 0.37, 49.0], [-5.84, 0.38, 48.66], [-11.61, 0.37, 48.38], [-8.45, 2.4, 48.25], [-2.07, 2.4, 48.25], [-4.8, 2.4, 47.65], [-10.76, 2.39, 47.62], [-6.01, 0.38, 46.19], [-12.15, 0.37, 46.15], [-8.52, 0.37, 45.67], [-2.09, 0.37, 45.56], [-11.27, 2.39, 45.26], [-4.85, 2.4, 45.17], [-7.31, 2.4, 44.78], [-1.18, 2.39, 44.7], [-8.85, 0.38, 43.21], [-2.63, 0.37, 43.26], [-11.36, 0.37, 42.76], [-4.93, 0.38, 42.64], [-1.74, 2.38, 42.4], [-7.69, 2.4, 42.28], [-10.2, 2.39, 41.83], [-4.04, 2.4, 41.78], [-11.7, 0.38, 40.28], [-5.48, 0.37, 40.33], [-1.82, 0.37, 39.83], [-7.78, 0.38, 39.72], [-4.59, 2.38, 39.47], [-10.54, 2.4, 39.36], [-0.66, 2.39, 38.9], [-6.89, 2.4, 38.86], [-2.17, 0.38, 37.36], [-8.33, 0.37, 37.41], [-4.68, 0.37, 36.91], [-10.64, 0.38, 36.8], [-7.44, 2.38, 36.55], [-1.01, 2.4, 36.43], [-3.51, 2.39, 35.98], [-9.75, 2.4, 35.93], [-5.01, 0.37, 34.45], [-11.2, 0.38, 34.48], [-7.52, 0.36, 34.07], [-1.08, 0.4, 33.82], [-10.28, 2.41, 33.62], [-3.83, 2.36, 33.46], [-6.35, 2.36, 33.16], [-0.2, 2.41, 32.94], [-7.85, 0.42, 31.64], [-1.64, 0.45, 31.43], [-10.33, 0.43, 31.02], [-3.91, 0.36, 30.75], [-0.74, 2.45, 30.63], [-6.57, 2.34, 30.63], [-9.07, 2.43, 30.34], [-3.05, 2.51, 29.9], [-3.42, 4.43, 48.48], [-9.36, 4.42, 49.0], [-5.84, 4.43, 48.66], [-11.61, 4.42, 48.38], [-8.45, 6.44, 48.25], [-2.07, 6.45, 48.25], [-4.8, 6.45, 47.65], [-10.76, 6.44, 47.62], [-6.01, 4.43, 46.19], [-12.15, 4.42, 46.15], [-8.52, 4.42, 45.67], [-2.09, 4.41, 45.56], [-11.27, 6.44, 45.26], [-4.85, 6.45, 45.17], [-7.31, 6.44, 44.78], [-1.18, 6.44, 44.7], [-8.85, 4.43, 43.21], [-2.63, 4.42, 43.26], [-11.36, 4.42, 42.76], [-4.93, 4.43, 42.64], [-1.74, 6.43, 42.4], [-7.69, 6.45, 42.28], [-10.2, 6.44, 41.83], [-4.04, 6.44, 41.78], [-11.7, 4.43, 40.28], [-5.48, 4.42, 40.33], [-1.82, 4.42, 39.83], [-7.78, 4.43, 39.72], [-4.59, 6.43, 39.47], [-10.54, 6.45, 39.36], [-0.66, 6.44, 38.9], [-6.89, 6.44, 38.86], [-2.17, 4.43, 37.36], [-8.33, 4.42, 37.41], [-4.68, 4.42, 36.91], [-10.64, 4.43, 36.8], [-7.44, 6.43, 36.55], [-1.01, 6.45, 36.43], [-3.51, 6.44, 35.98], [-9.75, 6.44, 35.93], [-4.96, 4.39, 34.45], [-11.2, 4.43, 34.48], [-7.45, 4.39, 34.05], [-1.08, 4.42, 33.86], [-10.28, 6.46, 33.62], [-3.76, 6.45, 33.56], [-6.24, 6.43, 33.23], [-0.21, 6.46, 32.97], [-7.66, 4.45, 31.55], [-1.6, 4.38, 31.51], [-10.13, 4.46, 31.14], [-4.04, 4.46, 31.03], [-0.82, 6.43, 30.7], [-6.56, 6.54, 30.82], [-9.02, 6.53, 30.35], [-3.16, 6.39, 30.43]], "relaxed_positions_A": [[-3.65, 7.17, 7.96], [-0.56, 4.98, 7.96], [-5.34, 0.86, 7.0], [-2.24, 3.2, 7.0], [-0.96, 7.44, 8.57], [-4.06, 4.7, 8.57], [-3.01, 1.38, 8.75], [-6.11, 2.67, 8.75], [-5.99, 7.08, 10.94], [-2.9, 5.07, 10.94], [-4.01, 0.89, 11.15], [-0.92, 3.17, 11.16], [-2.22, 7.21, 12.4], [-5.31, 4.93, 12.4], [-0.24, 1.02, 12.57], [-3.34, 3.02, 12.57], [-3.34, 7.07, 14.8], [-0.24, 5.07, 14.8], [-5.31, 0.89, 14.97], [-2.22, 3.16, 14.97], [-0.88, 7.21, 16.25], [-3.98, 4.93, 16.25], [-2.86, 1.02, 16.42], [-5.95, 3.02, 16.42], [-5.95, 7.07, 18.65], [-2.86, 5.07, 18.65], [-3.98, 0.89, 18.81], [-0.88, 3.16, 18.81], [-2.22, 7.21, 20.09], [-5.31, 4.93, 20.09], [-0.24, 1.02, 20.26], [-3.34, 3.02, 20.26], [-3.34, 7.07, 22.49], [-0.24, 5.07, 22.49], [-5.31, 0.89, 22.66], [-2.22, 3.16, 22.66], [-0.91, 7.23, 23.86], [-3.99, 4.93, 23.91], [-2.93, 1.05, 24.15], [-5.97, 3.03, 24.1], [-6.1, 7.1, 26.5], [-3.12, 5.14, 26.4], [-4.1, 0.84, 26.58], [-1.02, 3.42, 26.52], [-2.12, 7.3, 27.72], [-5.3, 4.94, 27.91], [-0.39, 0.98, 26.98], [-3.44, 2.91, 28.05], [-9.84, 7.17, 7.96], [-6.75, 4.98, 7.96], [-11.53, 0.86, 7.0], [-8.43, 3.2, 7.0], [-7.16, 7.44, 8.57], [-10.26, 4.7, 8.57], [-9.2, 1.38, 8.75], [-12.3, 2.67, 8.75], [-12.19, 7.08, 10.94], [-9.09, 5.07, 10.94], [-10.21, 0.89, 11.15], [-7.11, 3.17, 11.16], [-8.41, 7.21, 12.4], [-11.51, 4.93, 12.4], [-6.44, 1.02, 12.57], [-9.53, 3.02, 12.57], [-9.53, 7.07, 14.8], [-6.44, 5.07, 14.8], [-11.51, 0.89, 14.97], [-8.41, 3.16, 14.97], [-7.08, 7.21, 16.25], [-10.17, 4.93, 16.25], [-9.05, 1.02, 16.42], [-12.15, 3.02, 16.42], [-12.15, 7.07, 18.65], [-9.05, 5.07, 18.65], [-10.17, 0.89, 18.81], [-7.08, 3.16, 18.81], [-8.41, 7.21, 20.09], [-11.51, 4.93, 20.09], [-6.44, 1.02, 20.26], [-9.53, 3.02, 20.26], [-9.53, 7.07, 22.49], [-6.44, 5.07, 22.49], [-11.51, 0.89, 22.66], [-8.41, 3.16, 22.66], [-7.06, 7.21, 23.98], [-10.19, 4.92, 23.94], [-9.03, 1.01, 24.1], [-12.19, 3.03, 24.13], [-12.14, 6.78, 26.17], [-8.93, 5.29, 26.23], [-10.16, 0.78, 26.48], [-7.06, 3.26, 26.52], [-8.47, 7.19, 27.98], [-11.54, 4.96, 27.95], [-6.76, 1.17, 28.11], [-9.69, 3.14, 27.46], [-3.42, 0.37, 48.54], [-9.37, 0.36, 49.06], [-5.84, 0.37, 48.71], [-11.61, 0.36, 48.43], [-8.46, 2.39, 48.3], [-2.07, 2.39, 48.3], [-4.8, 2.4, 47.7], [-10.77, 2.39, 47.67], [-6.01, 0.37, 46.25], [-12.15, 0.36, 46.21], [-8.53, 0.36, 45.73], [-2.1, 0.36, 45.61], [-11.27, 2.39, 45.31], [-4.86, 2.39, 45.22], [-7.32, 2.39, 44.83], [-1.18, 2.38, 44.76], [-8.85, 0.37, 43.26], [-2.63, 0.36, 43.31], [-11.36, 0.36, 42.81], [-4.94, 0.37, 42.7], [-1.74, 2.38, 42.45], [-7.7, 2.4, 42.33], [-10.2, 2.39, 41.88], [-4.04, 2.39, 41.83], [-11.71, 0.37, 40.34], [-5.49, 0.36, 40.38], [-1.83, 0.36, 39.89], [-7.79, 0.37, 39.77], [-4.6, 2.38, 39.52], [-10.55, 2.4, 39.41], [-0.67, 2.39, 38.96], [-6.9, 2.39, 38.91], [-2.17, 0.37, 37.41], [-8.34, 0.36, 37.46], [-4.68, 0.36, 36.96], [-10.64, 0.37, 36.85], [-7.45, 2.38, 36.6], [-1.02, 2.4, 36.49], [-3.52, 2.39, 36.03], [-9.75, 2.39, 35.99], [-5.05, 0.37, 34.49], [-11.21, 0.37, 34.53], [-7.54, 0.35, 34.1], [-1.11, 0.38, 33.89], [-10.29, 2.4, 33.67], [-3.87, 2.36, 33.51], [-6.37, 2.31, 33.08], [-0.22, 2.4, 33.01], [-7.71, 0.42, 31.67], [-1.66, 0.43, 31.5], [-10.38, 0.43, 31.05], [-3.94, 0.34, 30.85], [-0.73, 2.42, 30.71], [-6.6, 2.26, 30.44], [-9.02, 2.38, 30.64], [-3.06, 2.49, 29.93], [-3.42, 4.42, 48.54], [-9.37, 4.41, 49.06], [-5.84, 4.42, 48.71], [-11.61, 4.41, 48.43], [-8.46, 6.44, 48.3], [-2.07, 6.44, 48.3], [-4.8, 6.44, 47.7], [-10.77, 6.43, 47.67], [-6.01, 4.42, 46.25], [-12.15, 4.41, 46.21], [-8.53, 4.41, 45.73], [-2.1, 4.41, 45.61], [-11.27, 6.43, 45.31], [-4.86, 6.44, 45.22], [-7.32, 6.44, 44.83], [-1.18, 6.43, 44.76], [-8.85, 4.42, 43.26], [-2.63, 4.41, 43.31], [-11.36, 4.41, 42.81], [-4.94, 4.42, 42.7], [-1.74, 6.42, 42.45], [-7.7, 6.45, 42.33], [-10.2, 6.43, 41.88], [-4.04, 6.44, 41.83], [-11.71, 4.42, 40.34], [-5.49, 4.41, 40.38], [-1.83, 4.41, 39.89], [-7.79, 4.42, 39.77], [-4.6, 6.42, 39.52], [-10.55, 6.45, 39.41], [-0.67, 6.43, 38.96], [-6.9, 6.44, 38.91], [-2.17, 4.42, 37.41], [-8.34, 4.41, 37.46], [-4.68, 4.41, 36.96], [-10.64, 4.42, 36.85], [-7.45, 6.42, 36.6], [-1.02, 6.45, 36.49], [-3.52, 6.43, 36.03], [-9.75, 6.44, 35.99], [-5.0, 4.41, 34.5], [-11.2, 4.42, 34.53], [-7.45, 4.35, 34.03], [-1.11, 4.42, 33.92], [-10.28, 6.45, 33.66], [-3.77, 6.45, 33.62], [-6.22, 6.45, 33.27], [-0.23, 6.45, 33.03], [-7.73, 4.43, 31.56], [-1.62, 4.37, 31.56], [-10.18, 4.44, 31.11], [-4.05, 4.43, 31.07], [-0.83, 6.42, 30.76], [-6.56, 6.48, 30.87], [-9.03, 6.55, 30.44], [-3.17, 6.37, 30.46]], "largest_force_eV_per_A": 0.035}, "notes_on_the_results": {"warnings": ["The comparison with measurements had no search of the whole zone, and took every spin–orbit shift from r²SCAN, so it doesn't test how the edges of ZnSb are found here."]}, "run_times": ["structure search with the learned potential PET-MAD and D3 (208 atoms): 312 s on 16 vCPUs (AMD EPYC).", "r²SCAN+rVV10 potentials and edges of a bulk crystal in our DFT code, 2 runs (8 to 16 atoms): 5 to 7 s each on 16 vCPUs (AMD EPYC).", "HSE06 band edges of a bulk crystal in our DFT code, 2 runs (8 to 16 atoms): 14 to 23 s each on 16 vCPUs (AMD EPYC, Intel Xeon).", "r²SCAN+rVV10 relaxation of a slab in our DFT code, 3 runs (96 to 208 atoms): 112 to 1,530 s each on 16 vCPUs (Intel Xeon).", "r²SCAN+rVV10 single point of a slab in our DFT code, 3 runs (96 to 208 atoms): 100 to 532 s each on 16 vCPUs (AMD EPYC, Intel Xeon).", "HSE06 band edges of ZnSb, at listed points and over the zone, in our DFT code (16 atoms): 21 s on 16 vCPUs (AMD EPYC).", "HSE06 band edges of LaCuOSe, at listed points and over the zone, in our DFT code (8 atoms): 10 s on 16 vCPUs (AMD EPYC)."]}